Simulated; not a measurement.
{"formula": "GaI2", "space_group": "C2/m", "property": "effective masses", "method": {"name": "r²SCAN+rVV10 without spin–orbit coupling or phonons, as the bare bands' conductivity masses, averaged over each edge's carriers at 300 K", "program": "The DFT code and BoltzTraP2 26.3.1", "known_error": "In our tests against HSE06 with spin–orbit coupling, r²SCAN's mean masses were 8% off for the electrons of 12 semiconductors and 13% off for the holes of nine, which were mostly too light."}, "notes": ["A carrier's mass is the harmonic mean over directions.", "The distance to the next band is the least at one k-point, among the states within 0.1 eV of the edge.", "Spin–orbit coupling on its heavy atoms can change the masses markedly.", "Coordinates of k are in the reciprocal axes of the conventional cell.", "The remaining notes are on the crystal's structure and ground state.", "The gap of a halide in r²SCAN+rVV10 is typically 25 to 35% too narrow, by our tests."], "structure": {"cell": {"a": 10.483, "b": 8.873, "c": 5.319, "beta": 99.11}, "sites": [["Ga", "4i", 0.069, 0, 0.3379], ["I", "4g", 0, 0.2221, 0], ["I", "4i", 0.311, 0, 0.4689]], "relaxed_in": "r²SCAN+rVV10", "starting_structure": "a guess, made by putting other elements into another crystal's structure, and relaxing or resizing it with learned potentials"}, "values": {"electron_mass_mₑ": 0.38, "electron_masses_by_direction_mₑ": {"at 3° from the normal to the bc plane": 0.26, "at 3° from c": 0.41, "along b": 0.64}, "electron_density_of_states_mass_mₑ": 0.62, "effective_density_of_conduction_states_at_300_K_per_cm3": 1.2e+19, "conduction_bottom_at": "near k = (0.5, 0.03, −0.21)", "distance_to_the_next_conduction_band_eV": 1.25, "hole_mass_mₑ": 0.96, "hole_masses_by_direction_mₑ": {"at 25° from c": 0.55, "along b": 1.4, "at 6° from [101]": 1.7}, "hole_density_of_states_mass_mₑ": 2.9, "effective_density_of_valence_states_at_300_K_per_cm3": 1.2e+20, "valence_top_at": "near k = (0.39, 0.39, −0.47)", "distance_to_the_next_valence_band_eV": 0.43}, "ground_state": {"method": "r²SCAN+rVV10", "program": "dft", "energy_above_hull_meV_per_atom": 0, "magnetic_order": "none"}, "run_times": {"this_property": ["r²SCAN+rVV10 single point with band energies, 3 runs (6 atoms, 48 k-points): from 11 s (bands at 2 k-points) to 34 s (bands at 62 k-points) on 4 vCPUs (Intel Xeon), summing to 69 s.", "r²SCAN+rVV10 single point with band energies, 4 runs (6 atoms, 48 k-points): from 4 s (bands at 270 k-points) to 16 s (bands at 320 k-points) on 16 vCPUs, summing to 39 s.", "BoltzTraP2, band interpolation and Boltzmann transport (6 atoms, 3 bands, 623 irreducible k-points): 23 s on 4 vCPUs (AMD EPYC).", "Together these used 17 vCPU-minutes."]}}